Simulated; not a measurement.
{"series": "Adsorption of SOCl2 on monoclinic HfO₂(-111)", "what_changes": "how the surface is ended", "about": "These values are gathered from the members' own records, and the series may have further members that aren't given here. A pair of members is compared in the methods that have both. The methods disagree on it if two put it in opposite orders, each by more than any stated margin, and it's otherwise too close to tell if one is within that margin. Signs are counted likewise. A percentage is null where the mean size is within the margin. Agreement between methods doesn't show that they're right.", "quantities": [{"quantity": "adsorption energy, in eV", "methods_and_checks": ["Plane-wave PAW DFT, with one adsorbate in a periodic slab's cell. A learned potential proposed the poses, r²SCAN+rVV10 relaxed the best, and the other functionals took its lowest structure, which they relaxed again on metals and left as it was elsewhere, so another form may be lower in them. Each value is for the lowest structure found in which the adsorbate stays whole, counted from the clean slab and the free adsorbate, and is negative for binding. A member that reacted in every start, or in effect in its lowest structure, is missing. Reactions weren't searched for and no barrier was calculated, so a member with no remark on a lower product may be only metastable too. Members can also differ in their cell, as each one's coverage shows, and unlike surfaces in their slab's thickness and in how fully they're ended."], "members": [{"member": "bare monoclinic HfO₂(-111)", "note": "0.8 per nm²; Cl bonded to the surface's Hf at 2.57 Å, with 1 S–Cl bond much stretched; the search also met a lower product of a reaction, at -3.23 eV in r²SCAN+rVV10; its class is unchecked against measurements; its own record has a doubt", "r²SCAN+rVV10": -2.15, "rev-vdW-DF2": -1.67, "RPBE-D3": -1.28, "HSE06-D3": -2.24, "ωB97M-V": -2.12}, {"member": "fluorinated monoclinic HfO₂(-111), with 18.3 F per nm²", "note": "0.8 per nm²; O bonded to the surface's Hf at 2.33 Å, with 1 Hf–F bond of the slab opened; counted from a metastable form of the clean slab; its class is unchecked against measurements", "r²SCAN+rVV10": -0.78, "rev-vdW-DF2": -0.55, "RPBE-D3": -0.3, "HSE06-D3": -0.89, "ωB97M-V": -0.88}, {"member": "hydroxylated monoclinic HfO₂(-111), with 2.3 terminal OH and 2.3 bridging OH per nm²", "note": "0.8 per nm²; Cl bonded to the surface's Hf at 2.53 Å, hydrogen-bonded, with 1 S–Cl bond much stretched; the search also met a lower product of a reaction, at -2.65 eV in r²SCAN+rVV10; its class is unchecked against measurements; its own record has a doubt", "r²SCAN+rVV10": -1.54, "rev-vdW-DF2": -1.12, "RPBE-D3": -0.81, "HSE06-D3": -1.66, "ωB97M-V": -1.46}], "agreement": {"margin": 0.05, "all methods": {"on_each_member's_sign": {"agree": 3, "disagree": 0}, "on_each_pair's_order": {"agree": 3, "disagree": 0}}, "rev-vdW-DF2 against r²SCAN+rVV10": {"on_each_member's_sign": {"agree": 3, "disagree": 0}, "on_each_pair's_order": {"agree": 3, "disagree": 0}, "mean_difference": 0.377, "mean_absolute_difference_as_percent_of_the_mean_size": 25.3, "mean_absolute_difference_in_changes_between_members_as_percent_of_their_mean_size": 18.2}, "RPBE-D3 against r²SCAN+rVV10": {"on_each_member's_sign": {"agree": 3, "disagree": 0}, "on_each_pair's_order": {"agree": 3, "disagree": 0}, "mean_difference": 0.693, "mean_absolute_difference_as_percent_of_the_mean_size": 46.5, "mean_absolute_difference_in_changes_between_members_as_percent_of_their_mean_size": 28.5}, "HSE06-D3 against r²SCAN+rVV10": {"on_each_member's_sign": {"agree": 3, "disagree": 0}, "on_each_pair's_order": {"agree": 3, "disagree": 0}, "mean_difference": -0.107, "mean_absolute_difference_as_percent_of_the_mean_size": 7.2, "mean_absolute_difference_in_changes_between_members_as_percent_of_their_mean_size": 2.2}, "ωB97M-V against r²SCAN+rVV10": {"on_each_member's_sign": {"agree": 3, "disagree": 0}, "on_each_pair's_order": {"agree": 3, "disagree": 0}, "mean_difference": 0.00333, "mean_absolute_difference_as_percent_of_the_mean_size": 4.7, "mean_absolute_difference_in_changes_between_members_as_percent_of_their_mean_size": 13.1}}}]}